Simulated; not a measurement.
{"reaction": "MoO2(acac)2 + CH3 → MoO2(CH3C(O)CHC(CH2)O)(acac) + CH4", "what": "Abstraction in the gas: CH3 takes H from C.", "abbreviations": {"acac": "acetylacetonate, C5H7O2"}, "about": "One reaction of two uncharged molecules in the gas. The first is a precursor for atomic layer or chemical vapour deposition, a fragment of one or the product of its earlier exchanges, and the other a co-reactant, etchant, by-product or radical that it may meet. Such reactions run where doses overlap, and are only analogues of those on a surface. The reaction was listed by rule, so the same pair may react faster in another way, and its molecules may never have been made. Each is taken as a monomer, though some, such as BH3 and many of Al's, dimerise. Formulas show which atoms are joined, and no multiple bonds.", "method": {"program": "PySCF 2.15.1, in Gaussian basis sets with density fitting. Elements beyond Kr have scalar-relativistic core potentials, and lighter ones no relativity.", "search": "The learned potential OrbMol-v2 searched each molecule's shapes, conformers and spins. It sought the path from random guesses with the bonds half made, and by drawing the free molecules together, and followed each saddle down on both sides. Isomers of one complex are taken to interconvert freely.", "structures": "The lowest few forms of each molecule and the lowest path's saddles were relaxed in ωB97X-D3(BJ), in def2-TZVP with def2-SVP on C and H. So were that path's intermediates, and the reactants' complex and the deepest one where the potential binds them by over 34 kJ/mol, in one whole spin. That functional also gave the harmonic vibrations (by finite differences), the dipoles, the Mayer bond orders and the Hirshfeld charges, whose free atoms are spherical, spin-restricted Hartree–Fock ones.", "energies": "Single points on those structures in def2-TZVPD, with no counterpoise correction. ωB97M-V is the main method, and each molecule has the spin that is lowest in it. Open shells are unrestricted, and so is a singlet saddle, pair's complex or molecule with a partly filled d shell, where ωB97X-D3(BJ) finds that lower. Those states were tested for stability only in that functional, from which the others start. The d⁰ molecules of Cr, Ru and Os were tested too, unless a doubt says otherwise, but are taken as open shells only where all four functionals prefer that by 8 kJ/mol or more, since exact exchange favours it. Other singlet molecules are restricted and untested. r²SCAN has no exact exchange, and usually puts barriers too low. Spin–orbit coupling is left out, but for the levels of free O, OH and halogen atoms, which are from separate first-order PBE0 runs in our DFT code.", "thermal_terms": "Ideal gases at 1 bar, of rigid rotors with unscaled harmonic vibrations, each in one conformer. The entropy of modes under about 100 cm⁻¹ is damped by Grimme's formula. All the methods share these terms.", "rates": "Transition-state theory from the free reactants over each saddle, with Eckart's tunnelling. That is in series with their meeting, as hard spheres 5 Å across, and with the products' parting, by detailed balance with such a meeting (or for a single product, with its falling apart at kT/h). They're forward rates, in the limit of high pressure, with any complex in a steady state. An error of 10 kJ/mol changes one eightfold at 300 °C. The shared entropies' error can be tenfold too, and isn't in the spread."}, "known_errors": ["Against measurements on small molecules, ωB97M-V missed three of our five marks. Its reaction enthalpies are off by 7 kJ/mol on average (8%) in 27 cases with no transition metal, which passed, and by 20 (24%) in 14 with one, which missed. Its 16 rates of abstraction are off threefold on average, which passed. Its 12 other rates are off twentyfold, and their changes between like cases by 106%, which missed. The worst are its only two of transition metals: Ti(NMe2)4 with NH3 is ten million times too slow, for no known reason, and Fe(CO)4 with H2, which changes spin, 20,000 times too fast. Its 20 activation energies are off by 7 kJ/mol (42%), which missed. In that order CCSD(T), which lacks that Ti case, is off by 6%, 16%, elevenfold, eightfold and 21%. Four more cases have no calculated rate. Nearly all the rates are of silanes and germanes, and none is of Mo, W, Ru, Rh or Ir, nor of an exchange between centres, a silylation, an addition to an oxo or a transfer of O.", "In 47 random cases with a rate, most of them small, a separate search from other random starts gave one over ten times higher in 1 (2%), by 300,000 times, and over ten times lower in 2.", "DFT refines only the potential's lowest saddle for a stage, unless that fails. "], "molecules": {"MoO2(acac)2": {"spin": "singlet", "reacting_bonds": ["C–H 1.10 Å, order 0.95"], "charges_e": ["Mo +0.93", "C -0.11"], "dipole_D": 7.13, "symmetry_number": 2}, "CH3": {"spin": "doublet", "dipole_D": 0.0, "symmetry_number": 6}, "MoO2(CH3C(O)CHC(CH2)O)(acac)": {"spin": "doublet", "charges_e": ["Mo +0.92"], "dipole_D": 6.4, "symmetry_number": 1}, "CH4": {"spin": "singlet", "reacting_bonds": ["C–H 1.10 Å, order 1.00"], "dipole_D": 0.0, "symmetry_number": 12}}, "reaction_enthalpy_at_298_K_kJ_mol": {"ωB97M-V": -50.2, "PW6B95-D3(BJ)": -57.8, "PBE0-D3(BJ)": -52.7, "r²SCAN-D4": -52.2, "range": "7.6 kJ/mol, 14% of their mean size", "signs": "agree"}, "of_which_zero_point_kJ_mol": 4.5, "reaction_entropy_at_298_K_J_mol_K": -3.1, "ωB97M-V_reaction_free_energy_at_1_bar_kJ_mol": {"100 °C": -49.0, "200 °C": -48.5, "300 °C": -47.9, "400 °C": -47.2}, "paths": [{"whole_spin": "doublet", "tries": 224, "path": "The lowest found. A lower one may exist.", "stages": [{"saddle_between": "the reactants' complex and the products' complex, by descents on the potential, whose saddle is like this one", "imaginary_mode_cm-1": "1655i", "enthalpy_over_the_free_reactants_at_298_K_kJ_mol": {"ωB97M-V": 34.8, "PW6B95-D3(BJ)": 22.9, "PBE0-D3(BJ)": 17.5, "r²SCAN-D4": 15.9, "range": "18.9 kJ/mol, 83% of their mean size", "signs": "agree"}, "of_which_zero_point_kJ_mol": -1.7, "entropy_at_298_K_J_mol_K": -142.9, "parting": ["C–H 1.29 Å, order 0.56"], "forming": ["C–H 1.41 Å, order 0.48"], "charge_on_the_first_reactants_atoms_e": -0.03, "spin_on_them": 0.45, "structure_Å": "Mo 0.00 0.00 0.00; C 2.49 -1.94 -3.24; H 1.88 -1.69 -4.12; H 2.94 -2.93 -3.37; H 3.29 -1.18 -3.18; C 1.63 -1.84 -2.01; O 1.12 -0.71 -1.78; C 1.45 -2.97 -1.18; H 1.96 -3.90 -1.45; C 0.59 -2.99 -0.09; C 0.46 -4.18 0.76; H 1.22 -3.89 1.76; H -0.53 -4.28 1.23; H 0.86 -5.11 0.34; O -0.10 -1.97 0.32; C 2.30 3.36 -1.46; H 1.82 3.28 -2.45; H 1.76 4.14 -0.90; H 3.35 3.65 -1.57; C 2.14 2.05 -0.74; O 0.91 1.69 -0.58; C 3.25 1.33 -0.31; H 4.24 1.75 -0.52; C 3.16 0.14 0.45; C 4.41 -0.52 0.97; H 4.42 -1.57 0.62; H 4.37 -0.54 2.07; H 5.33 -0.01 0.64; O 2.07 -0.42 0.74; O -1.38 0.21 -0.92; O -0.44 0.46 1.54; C 2.03 -3.41 2.81; H 2.07 -2.34 2.56; H 2.97 -3.95 2.68; H 1.47 -3.66 3.72"}], "lowest_complexes_found": [{"what": "the reactants' complex", "enthalpy_over_the_free_reactants_at_298_K_kJ_mol": {"ωB97M-V": -7.2, "PW6B95-D3(BJ)": -8.1, "PBE0-D3(BJ)": -8.5, "r²SCAN-D4": -6.9, "range": "1.6 kJ/mol, of values near zero", "signs": "agree"}, "entropy_at_298_K_J_mol_K": -99.2, "parting": ["C–H 1.10 Å, order 0.94"], "forming": ["C–H 2.79 Å, order 0.03"], "charge_on_the_first_reactants_atoms_e": 0.0, "spin_on_them": 0.03}]}], "rates": {"°C": [100, 200, 300, 400], "log10_rate_constant_cm3_per_molecule_and_s": {"ωB97M-V": [-18.0, -17.2, -16.5, -16.1], "PW6B95-D3(BJ)": [-16.4, -15.9, -15.5, -15.1], "PBE0-D3(BJ)": [-15.7, -15.3, -15.0, -14.7], "r²SCAN-D4": [-15.5, -15.1, -14.8, -14.6], "range": [2.5, 2.1, 1.7, 1.5]}, "ωB97M-V_log10_chance_per_collision": [-8.7, -8.0, -7.4, -6.9], "ωB97M-V_limited_at_300_°C_by": "a saddle", "ωB97M-V_tunnelling_factor_at_the_highest_saddle": [7.1, 3.2, 2.2, 1.8]}, "run_times": ["search over shapes, conformers and spins, with the learned potential OrbMol-v2, 2 runs (30 to 31 atoms): 164 to 189 s each on 16 vCPUs (AMD EPYC).", "ωB97X-D3(BJ) relaxations and vibrations, and single points in four functionals, in PySCF, 2 runs (30 to 31 atoms): 3,719 to 7,145 s each on 32 vCPUs (AMD EPYC).", "search over shapes, conformers and spins, with the learned potential OrbMol-v2, 2 runs (4 to 5 atoms): 9 to 13 s each on 4 vCPUs (AMD EPYC, Intel Xeon).", "ωB97X-D3(BJ) relaxations and vibrations, and single points in four functionals, in PySCF, 2 runs (4 to 5 atoms): 15 to 17 s each on 4 vCPUs (AMD EPYC).", "search for a reaction's path, with the learned potential OrbMol-v2, 2 runs (35 atoms): 1,410 to 1,915 s each on 16 vCPUs (AMD EPYC).", "ωB97X-D3(BJ) saddle search and vibrations, and single points in four functionals, in PySCF (35 atoms): 8,852 s on 32 vCPUs (AMD EPYC).", "ωB97X-D3(BJ) relaxation of a complex, its vibrations, and single points in four functionals, in PySCF (35 atoms): 14,311 s on 32 vCPUs (Intel Xeon)."]}